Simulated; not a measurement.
{"formula": "Sr6Bi2O11", "space_group": "P1", "property": "effective masses", "method": {"name": "r²SCAN without spin–orbit coupling or phonons, as the bare bands' conductivity masses, averaged over each edge's carriers at 300 K", "program": "The DFT code and BoltzTraP2 26.3.1", "known_error": "We have no test on bands as narrow as its holes', whose masses depend strongly on the functional, and whose real carriers often hop as small polarons, while in our tests the electrons' masses of 12 semiconductors were 8% off HSE06's."}, "notes": ["A carrier's mass is the harmonic mean over directions.", "The distance to the next band is the least at one k-point, among the states within 0.1 eV of the edge.", "Spin–orbit coupling on its heavy atoms can change the masses markedly.", "Values are capped at 50 mₑ. A heavier mass is only rough, and the interpolation's noise can make it far too light.", "Coordinates of k are in the reciprocal axes of the conventional cell.", "The remaining notes are on the crystal's structure and ground state.", "The gap in r²SCAN is typically 20 to 30% too narrow, by our tests."], "structure": {"cell": {"a": 6.062, "b": 6.078, "c": 19.614, "alpha": 81.72, "beta": 82.38, "gamma": 60.26}, "sites": [["Sr", "1a", 0, 0, 0], ["Sr", "1a", 0.0226, 0.0851, 0.8166], ["Sr", "1a", 0.1755, 0.2592, 0.4023], ["Sr", "1a", 0.2254, 0.3612, 0.2188], ["Sr", "1a", 0.3082, 0.315, 0.0292], ["Sr", "1a", 0.3824, 0.4451, 0.6904], ["Sr", "1a", 0.4676, 0.5898, 0.5008], ["Sr", "1a", 0.5226, 0.6326, 0.3185], ["Sr", "1a", 0.6603, 0.7204, 0.9012], ["Sr", "1a", 0.6848, 0.801, 0.7186], ["Sr", "1a", 0.8238, 0.8909, 0.5278], ["Sr", "1a", 0.8713, 0.0465, 0.1902], ["Bi", "1a", 0.0212, 0.2485, 0.6094], ["Bi", "1a", 0.3383, 0.4038, 0.8598], ["Bi", "1a", 0.675, 0.6806, 0.1094], ["Bi", "1a", 0.8461, 0.9556, 0.3592], ["O", "1a", 0.0214, 0.6814, 0.1095], ["O", "1a", 0.0381, 0.526, 0.7933], ["O", "1a", 0.0817, 0.678, 0.9272], ["O", "1a", 0.0919, 0.0686, 0.295], ["O", "1a", 0.1524, 0.6894, 0.4186], ["O", "1a", 0.1639, 0.053, 0.5247], ["O", "1a", 0.1839, 0.4853, 0.5822], ["O", "1a", 0.2193, 0.1048, 0.6949], ["O", "1a", 0.231, 0.1444, 0.9131], ["O", "1a", 0.44, 0.6613, 0.8019], ["O", "1a", 0.4773, 0.8223, 0.0237], ["O", "1a", 0.5106, 0.0535, 0.1376], ["O", "1a", 0.5295, 0.212, 0.3041], ["O", "1a", 0.546, 0.5383, 0.1953], ["O", "1a", 0.5988, 0.1208, 0.7951], ["O", "1a", 0.6114, 0.8392, 0.4236], ["O", "1a", 0.6348, 0.2925, 0.9268], ["O", "1a", 0.6765, 0.5943, 0.6102], ["O", "1a", 0.7474, 0.2476, 0.4244], ["O", "1a", 0.7833, 0.0866, 0.635], ["O", "1a", 0.9076, 0.3078, 0.0813], ["O", "1a", 0.9231, 0.6827, 0.291]], "relaxed_in": "r²SCAN", "starting_structure": "a guess, made by putting other elements into another crystal's structure, and relaxing or resizing it with learned potentials"}, "values": {"electron_mass_mₑ": 0.68, "electron_masses_by_direction_mₑ": {"at 18° from the normal to the ac plane": 0.62, "at 25° from [110]": 0.67, "at 13° from c": 0.76}, "electron_density_of_states_mass_mₑ": 0.62, "effective_density_of_conduction_states_at_300_K_per_cm3": 1.2e+19, "conduction_bottom_at": "Γ", "distance_to_the_next_conduction_band_eV": 0.08, "hole_mass_mₑ": 4.8, "hole_masses_by_direction_mₑ": {"at 8° from a": 2.5, "at 10° from the normal to the ac plane": 4.4, "normal to the ab plane": "over 50"}, "hole_density_of_states_mass_mₑ": 5.3, "effective_density_of_valence_states_at_300_K_per_cm3": 3.1e+20, "valence_top_at": "zone-boundary point k = (0, 0.5, 0)", "distance_to_the_next_valence_band_eV": 0.01}, "ground_state": {"method": "r²SCAN", "program": "dft", "energy_above_hull_meV_per_atom": 0, "magnetic_order": "none"}, "notes_on_the_results": {"notes": ["Holes, whose edge lies at the zone-boundary point k = (0, 0.5, 0): 2.55 mₑ at 8° from a, 4.36 at 10° from the normal to the ac plane and 690 normal to the ab plane, with a harmonic mean of 4.82. Their density-of-states mass, with all bands and valleys, is 5.29 mₑ. At the edge's own wavevector, the next band lies 0.05 eV lower. Among the states within 0.1 eV of the edge, that vertical distance falls to about 0.01 eV."]}, "run_times": {"this_property": ["r²SCAN single point with band energies, 6 runs (38 atoms, 16 k-points): from 39 s (bands at 34 k-points) to 3.7 min (bands at 320 k-points) on 16 vCPUs (AMD EPYC), summing to 11 min.", "BoltzTraP2, band interpolation and Boltzmann transport (38 atoms, 13 bands, 581 irreducible k-points): 39 s on 4 vCPUs (AMD EPYC).", "Together these used 3.1 vCPU-hours."]}}